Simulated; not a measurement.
{"formula": "K3MnN3", "space_group": "C2/m", "property": "effective masses", "method": {"name": "r²SCAN without spin–orbit coupling or phonons, as the bare bands' conductivity masses, averaged over each edge's carriers at 300 K", "program": "The DFT code and BoltzTraP2 26.3.1"}, "notes": ["A carrier's mass is the harmonic mean over directions.", "The distance to the next band is the least at one k-point, among the states within 0.1 eV of the edge.", "Coordinates of k are in the reciprocal axes of the conventional cell.", "The remaining notes are on the crystal's structure and ground state.", "The gap in r²SCAN is typically 20 to 30% too narrow, by our tests."], "caution": "Some of these results are doubtful; see the notes after them.", "values": {"electron_mass_mₑ": 3.2, "electron_masses_by_direction_mₑ": {"at 15° from [101]": 2.1, "at 8° from [10−1]": 3.1, "along b": 7.0}, "electron_density_of_states_mass_mₑ": 3.4, "effective_density_of_conduction_states_at_300_K_per_cm3": 1.6e+20, "conduction_bottom_at": "zone-boundary point k = (0, 1, 0)", "distance_to_the_next_conduction_band_eV": 0.35, "hole_mass_mₑ": 8.5, "hole_masses_by_direction_mₑ": {"at 12° from [101]": 4.3, "along b": 11, "at 5° from [10−1]": 28}, "hole_density_of_states_mass_mₑ": 11, "effective_density_of_valence_states_at_300_K_per_cm3": 9.3e+20, "valence_top_at": "near k = (0.64, 0, 0.05)", "distance_to_the_next_valence_band_eV": 0.35}, "structure": {"cell": {"a": 7.202, "b": 11.054, "c": 6.415, "beta": 104.59}, "sites": [["K", "4g", 0, 0.1776, 0], ["K", "4h", 0, 0.2723, 0.5], ["K", "4i", 0.381, 0, 0.1534], ["Mn", "4i", 0.1533, 0, 0.6375], ["N", "4i", 0.0933, 0, 0.3415], ["N", "8j", 0.2324, 0.3768, 0.2516]], "relaxed_in": "r²SCAN", "starting_structure": "a guess, made by putting other elements into another crystal's structure, and relaxing or resizing it with learned potentials"}, "ground_state": {"method": "r²SCAN", "program": "dft", "energy_above_hull_meV_per_atom": 0, "magnetic_order": "none"}, "notes_on_the_results": {"notes": ["The gap of these bands, 1.17 eV, is well under HSE06's with spin–orbit coupling, 2.36, but HSE06 can overstate the gaps of such compounds, so either may be the nearer."], "on_the_method": {"known_error": "We have no test on bands as narrow as its electrons' and holes', whose masses depend strongly on the functional, and whose real carriers often hop as small polarons."}}, "run_times": {"this_property": ["r²SCAN single point with band energies, 4 runs (14 atoms, 36 k-points): from 6 s (bands at 75 k-points) to 11 s (bands at 320 k-points) on 16 vCPUs (AMD EPYC), summing to 35 s.", "r²SCAN single point with band energies (14 atoms, 36 k-points, bands at 1 k-point): 10 s on 4 vCPUs (Intel Xeon).", "BoltzTraP2, band interpolation and Boltzmann transport (14 atoms, 6 bands, 338 irreducible k-points): 4 s on 4 vCPUs (AMD EPYC).", "Together these used 10 vCPU-minutes."]}}